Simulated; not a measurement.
{"series": "Reactions with SiH2Cl2 in the gas: exchange of ligands, by its Si–Cl, at a precursor's H", "what_changes": "the precursor, which may be a fragment of one or the product of its earlier exchanges, and may never have been made", "about": "These values are gathered from the members' own records, and the series may have further members that aren't given here. A pair of members is compared in the methods that have both. The methods disagree on it if two put it in opposite orders, each by more than any stated margin, and it's otherwise too close to tell if one is within that margin. Signs are counted likewise. A percentage is null where the mean size is within the margin. Agreement between methods doesn't show that they're right.", "quantities": [{"quantity": "the reaction's enthalpy at 298 K, in kJ/mol", "methods_and_checks": ["Single points in def2-TZVPD in PySCF, on ωB97X-D3(BJ) structures (or in a few cases ωB97X-V's) that the learned potential OrbMol-v2 proposed, with harmonic thermal terms. Each is one reaction of free molecules in the gas, which was listed by rule, and the pair may react faster in another way. Against measurements on small molecules, ωB97M-V missed three of our five marks. Its reaction enthalpies are off by 7 kJ/mol on average (8%) in 27 cases with no transition metal, which passed, and by 20 (24%) in 14 with one, which missed. Its 16 rates of abstraction are off threefold on average, which passed. Its 12 other rates are off twentyfold, and their changes between like cases by 106%, which missed. The worst are its only two of transition metals: Ti(NMe2)4 with NH3 is ten million times too slow, for no known reason, and Fe(CO)4 with H2, which changes spin, 20,000 times too fast. Its 20 activation energies are off by 7 kJ/mol (42%), which missed. In that order CCSD(T), which lacks that Ti case, is off by 6%, 16%, elevenfold, eightfold and 21%. Four more cases have no calculated rate. Nearly all the rates are of silanes and germanes, and none is of Mo, W, Ru, Rh or Ir, nor of an exchange between centres, a silylation, an addition to an oxo or a transfer of O."], "members": [{"member": "AlH(CH3)2 + SiH2Cl2 → Al(CH3)2Cl + SiH3Cl", "note": "Its own record has doubts.", "ωB97M-V": -77.9, "PW6B95-D3(BJ)": -78.7, "PBE0-D3(BJ)": -78.2, "r²SCAN-D4": -80.4}, {"member": "GeH4 + SiH2Cl2 → GeH3Cl + SiH3Cl", "ωB97M-V": 29.0, "PW6B95-D3(BJ)": 27.2, "PBE0-D3(BJ)": 28.2, "r²SCAN-D4": 30.7}, {"member": "IrH(CO)4 + SiH2Cl2 → IrCl(CO)4 + SiH3Cl", "note": "Its own record has doubts.", "ωB97M-V": 99.1, "PW6B95-D3(BJ)": 96.3, "PBE0-D3(BJ)": 102.4, "r²SCAN-D4": 103.1}, {"member": "MoH2(EtCp)2 + SiH2Cl2 → MoH(EtCp)2Cl + SiH3Cl (EtCp is ethylcyclopentadienyl, C7H9)", "ωB97M-V": 28.5, "PW6B95-D3(BJ)": 22.2, "PBE0-D3(BJ)": 29.1, "r²SCAN-D4": 28.2}, {"member": "MoH2Cp2 + SiH2Cl2 → MoHCp2Cl + SiH3Cl (Cp is cyclopentadienyl, C5H5)", "ωB97M-V": 34.0, "PW6B95-D3(BJ)": 28.3, "PBE0-D3(BJ)": 34.3, "r²SCAN-D4": 32.7}, {"member": "MoHCp(CO)3 + SiH2Cl2 → MoCpCl(CO)3 + SiH3Cl (Cp is cyclopentadienyl, C5H5)", "note": "Its own record has doubts.", "ωB97M-V": 54.8, "PW6B95-D3(BJ)": 54.0, "PBE0-D3(BJ)": 64.1, "r²SCAN-D4": 63.3}, {"member": "NbH3Cp2 + SiH2Cl2 → NbH2Cp2Cl + SiH3Cl (Cp is cyclopentadienyl, C5H5)", "note": "Its own record has doubts.", "ωB97M-V": 16.5, "PW6B95-D3(BJ)": 10.9, "PBE0-D3(BJ)": 16.0, "r²SCAN-D4": 15.7}, {"member": "RhH(CO)4 + SiH2Cl2 → RhCl(CO)4 + SiH3Cl", "note": "Its own record has doubts.", "ωB97M-V": 88.3, "PW6B95-D3(BJ)": 85.3, "PBE0-D3(BJ)": 93.6, "r²SCAN-D4": 95.9}, {"member": "SiH(CH3)3 + SiH2Cl2 → SiCl(CH3)3 + SiH3Cl", "ωB97M-V": -21.4, "PW6B95-D3(BJ)": -19.8, "PBE0-D3(BJ)": -20.7, "r²SCAN-D4": -20.4}, {"member": "SiH(N(CH3)2)3 + SiH2Cl2 → SiCl(N(CH3)2)3 + SiH3Cl", "note": "Its own record has doubts.", "ωB97M-V": -26.2, "PW6B95-D3(BJ)": -25.6, "PBE0-D3(BJ)": -25.0, "r²SCAN-D4": -24.5}, {"member": "SiH2Cl2 + SiH2Cl2 → SiHCl3 + SiH3Cl", "ωB97M-V": -0.3, "PW6B95-D3(BJ)": 0.2, "PBE0-D3(BJ)": 0.0, "r²SCAN-D4": -0.5}, {"member": "SiH2I2 + SiH2Cl2 → SiHClI2 + SiH3Cl", "ωB97M-V": 5.9, "PW6B95-D3(BJ)": 5.1, "PBE0-D3(BJ)": 5.7, "r²SCAN-D4": 6.2}, {"member": "SiHCl3 + SiH2Cl2 → SiCl4 + SiH3Cl", "ωB97M-V": 6.4, "PW6B95-D3(BJ)": 7.3, "PBE0-D3(BJ)": 7.1, "r²SCAN-D4": 6.8}, {"member": "TaH3Cp2 + SiH2Cl2 → TaH2Cp2Cl + SiH3Cl (Cp is cyclopentadienyl, C5H5)", "note": "Its own record has doubts.", "ωB97M-V": 9.5, "PW6B95-D3(BJ)": 5.0, "PBE0-D3(BJ)": 10.3, "r²SCAN-D4": 10.5}, {"member": "WH2Cp2 + SiH2Cl2 → WHCp2Cl + SiH3Cl (Cp is cyclopentadienyl, C5H5)", "ωB97M-V": 28.5, "PW6B95-D3(BJ)": 24.2, "PBE0-D3(BJ)": 29.4, "r²SCAN-D4": 28.9}], "agreement": {"margin": 4.0, "all methods": {"on_each_member's_sign": {"agree": 14, "disagree": 0, "too_close_to_tell": 1}, "on_each_pair's_order": {"agree": 96, "disagree": 0, "too_close_to_tell": 9}}, "PW6B95-D3(BJ) against ωB97M-V": {"on_each_member's_sign": {"agree": 14, "disagree": 0, "too_close_to_tell": 1}, "on_each_pair's_order": {"agree": 97, "disagree": 0, "too_close_to_tell": 8}, "mean_difference": -2.19, "mean_absolute_difference_as_percent_of_the_mean_size": 7.6, "mean_absolute_difference_in_changes_between_members_as_percent_of_their_mean_size": 6.3}, "PBE0-D3(BJ) against ωB97M-V": {"on_each_member's_sign": {"agree": 14, "disagree": 0, "too_close_to_tell": 1}, "on_each_pair's_order": {"agree": 99, "disagree": 0, "too_close_to_tell": 6}, "mean_difference": 1.44, "mean_absolute_difference_as_percent_of_the_mean_size": 4.8, "mean_absolute_difference_in_changes_between_members_as_percent_of_their_mean_size": 5.1}, "r²SCAN-D4 against ωB97M-V": {"on_each_member's_sign": {"agree": 14, "disagree": 0, "too_close_to_tell": 1}, "on_each_pair's_order": {"agree": 97, "disagree": 0, "too_close_to_tell": 8}, "mean_difference": 1.43, "mean_absolute_difference_as_percent_of_the_mean_size": 6.0, "mean_absolute_difference_in_changes_between_members_as_percent_of_their_mean_size": 6.6}}}, {"quantity": "the enthalpy of the fastest path's highest saddle over the free reactants at 298 K, in kJ/mol", "methods_and_checks": ["Single points in def2-TZVPD in PySCF, on ωB97X-D3(BJ) structures (or in a few cases ωB97X-V's) that the learned potential OrbMol-v2 proposed, with harmonic thermal terms. Each is one reaction of free molecules in the gas, which was listed by rule, and the pair may react faster in another way. Against measurements on small molecules, ωB97M-V missed three of our five marks. Its reaction enthalpies are off by 7 kJ/mol on average (8%) in 27 cases with no transition metal, which passed, and by 20 (24%) in 14 with one, which missed. Its 16 rates of abstraction are off threefold on average, which passed. Its 12 other rates are off twentyfold, and their changes between like cases by 106%, which missed. The worst are its only two of transition metals: Ti(NMe2)4 with NH3 is ten million times too slow, for no known reason, and Fe(CO)4 with H2, which changes spin, 20,000 times too fast. Its 20 activation energies are off by 7 kJ/mol (42%), which missed. In that order CCSD(T), which lacks that Ti case, is off by 6%, 16%, elevenfold, eightfold and 21%. Four more cases have no calculated rate. Nearly all the rates are of silanes and germanes, and none is of Mo, W, Ru, Rh or Ir, nor of an exchange between centres, a silylation, an addition to an oxo or a transfer of O."], "members": [{"member": "AlH(CH3)2 + SiH2Cl2 → Al(CH3)2Cl + SiH3Cl", "note": "Its own record has doubts.", "ωB97M-V": -6.7, "PW6B95-D3(BJ)": -16.9, "PBE0-D3(BJ)": -19.7, "r²SCAN-D4": -19.5}, {"member": "GeH4 + SiH2Cl2 → GeH3Cl + SiH3Cl", "ωB97M-V": 185.2, "PW6B95-D3(BJ)": 173.9, "PBE0-D3(BJ)": 170.9, "r²SCAN-D4": 176.2}, {"member": "IrH(CO)4 + SiH2Cl2 → IrCl(CO)4 + SiH3Cl", "note": "Its own record has doubts.", "ωB97M-V": 170.5, "PW6B95-D3(BJ)": 157.5, "PBE0-D3(BJ)": 171.9, "r²SCAN-D4": 178.6}, {"member": "MoH2(EtCp)2 + SiH2Cl2 → MoH(EtCp)2Cl + SiH3Cl (EtCp is ethylcyclopentadienyl, C7H9)", "ωB97M-V": 115.8, "PW6B95-D3(BJ)": 103.2, "PBE0-D3(BJ)": 110.3, "r²SCAN-D4": 114.1}, {"member": "MoH2Cp2 + SiH2Cl2 → MoHCp2Cl + SiH3Cl (Cp is cyclopentadienyl, C5H5)", "ωB97M-V": 130.2, "PW6B95-D3(BJ)": 116.7, "PBE0-D3(BJ)": 123.3, "r²SCAN-D4": 126.0}, {"member": "MoHCp(CO)3 + SiH2Cl2 → MoCpCl(CO)3 + SiH3Cl (Cp is cyclopentadienyl, C5H5)", "note": "Its own record has doubts.", "ωB97M-V": 149.6, "PW6B95-D3(BJ)": 140.9, "PBE0-D3(BJ)": 152.9, "r²SCAN-D4": 157.1}, {"member": "NbH3Cp2 + SiH2Cl2 → NbH2Cp2Cl + SiH3Cl (Cp is cyclopentadienyl, C5H5)", "note": "Its own record has doubts.", "ωB97M-V": 92.7, "PW6B95-D3(BJ)": 71.9, "PBE0-D3(BJ)": 88.2, "r²SCAN-D4": 90.8}, {"member": "RhH(CO)4 + SiH2Cl2 → RhCl(CO)4 + SiH3Cl", "note": "Its own record has doubts.", "ωB97M-V": 136.8, "PW6B95-D3(BJ)": 127.0, "PBE0-D3(BJ)": 142.5, "r²SCAN-D4": 158.3}, {"member": "SiH(CH3)3 + SiH2Cl2 → SiCl(CH3)3 + SiH3Cl", "ωB97M-V": 142.2, "PW6B95-D3(BJ)": 134.2, "PBE0-D3(BJ)": 130.5, "r²SCAN-D4": 135.0}, {"member": "SiH(N(CH3)2)3 + SiH2Cl2 → SiCl(N(CH3)2)3 + SiH3Cl", "note": "Its own record has doubts.", "ωB97M-V": 118.8, "PW6B95-D3(BJ)": 106.5, "PBE0-D3(BJ)": 111.0, "r²SCAN-D4": 113.5}, {"member": "SiH2Cl2 + SiH2Cl2 → SiHCl3 + SiH3Cl", "ωB97M-V": 170.3, "PW6B95-D3(BJ)": 158.1, "PBE0-D3(BJ)": 153.9, "r²SCAN-D4": 158.8}, {"member": "SiH2I2 + SiH2Cl2 → SiHClI2 + SiH3Cl", "ωB97M-V": 170.8, "PW6B95-D3(BJ)": 155.0, "PBE0-D3(BJ)": 152.0, "r²SCAN-D4": 159.5}, {"member": "SiHCl3 + SiH2Cl2 → SiCl4 + SiH3Cl", "ωB97M-V": 186.5, "PW6B95-D3(BJ)": 175.5, "PBE0-D3(BJ)": 170.1, "r²SCAN-D4": 175.3}, {"member": "TaH3Cp2 + SiH2Cl2 → TaH2Cp2Cl + SiH3Cl (Cp is cyclopentadienyl, C5H5)", "note": "Its own record has doubts.", "ωB97M-V": 77.5, "PW6B95-D3(BJ)": 59.0, "PBE0-D3(BJ)": 75.3, "r²SCAN-D4": 80.3}, {"member": "WH2Cp2 + SiH2Cl2 → WHCp2Cl + SiH3Cl (Cp is cyclopentadienyl, C5H5)", "ωB97M-V": 140.9, "PW6B95-D3(BJ)": 127.9, "PBE0-D3(BJ)": 133.5, "r²SCAN-D4": 136.3}], "agreement": {"margin": 4.0, "all methods": {"on_each_member's_sign": {"agree": 15, "disagree": 0}, "on_each_pair's_order": {"agree": 90, "disagree": 2, "too_close_to_tell": 13}}, "PW6B95-D3(BJ) against ωB97M-V": {"on_each_member's_sign": {"agree": 15, "disagree": 0}, "on_each_pair's_order": {"agree": 98, "disagree": 0, "too_close_to_tell": 7}, "mean_difference": -12.7, "mean_absolute_difference_as_percent_of_the_mean_size": 9.6, "mean_absolute_difference_in_changes_between_members_as_percent_of_their_mean_size": 7.2}, "PBE0-D3(BJ) against ωB97M-V": {"on_each_member's_sign": {"agree": 15, "disagree": 0}, "on_each_pair's_order": {"agree": 93, "disagree": 2, "too_close_to_tell": 10}, "mean_difference": -7.63, "mean_absolute_difference_as_percent_of_the_mean_size": 6.8, "mean_absolute_difference_in_changes_between_members_as_percent_of_their_mean_size": 16.6}, "r²SCAN-D4 against ωB97M-V": {"on_each_member's_sign": {"agree": 15, "disagree": 0}, "on_each_pair's_order": {"agree": 90, "disagree": 2, "too_close_to_tell": 13}, "mean_difference": -2.72, "mean_absolute_difference_as_percent_of_the_mean_size": 6.0, "mean_absolute_difference_in_changes_between_members_as_percent_of_their_mean_size": 19.3}}}]}